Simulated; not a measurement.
{"material": "I-42d SiO₂(001) on P2₁3 RuSi(100)", "family": "junctions of semiconductors and insulators", "design": {"substrate": "RuSi", "film": "SiO2 I-42d", "fit": 1}, "method": "One abrupt interface between two stoichiometric slabs in vacuum, at 0 K, with the film strained to the substrate. Indices are on the axes of each space group's standard setting. Each crystal was relaxed beforehand in r²SCAN+rVV10 in VASP. The learned potential PET-MAD ranked its faces and endings, and with D3 chose the arrangement, and but for magnetic metals and some other magnets set the film's thinning and inner displacements and each slab's far face, which DFT holds as they are. r²SCAN+rVV10 in our DFT code (PAW, 480 eV, dipole correction) relaxed up to 6 Å on each side of the interface, and the same atoms of each slab alone, for up to three pairs of endings. The values are those of the pair with the highest work of separation less the cost of its two cuts, which is the potential's less what the bare slabs gain in DFT. Band edges are those of the unstrained bulk crystals in HSE06, plus any spin–orbit shift from r²SCAN in VASP, lined up by the atoms' potentials in each slab's middle, and followed to the interface along any field there.", "check_against_measurements": {"summary": "The valence offsets were compared with published measurements on 103 pairs, whatever face was measured, and the conduction offsets on 40, many of them derived from measured gaps. They were 0.91 and 0.93 eV off (root mean square). Half of the valence offsets were within 0.38 eV, but 19 missed by over 1 eV, and the worst by 3.9 eV. Sorted afterwards, those with a face that is said to be made neutral by a partly filled plane, or with a warning of a field, did no better than predicting no change, and those with a gap of over 6 eV were about 1.2 eV off. The work and the dipole are unchecked. About a fifth of the library was added after this comparison: most of its magnets, ordered alloys and semimetals, every crystal of over 24 atoms, and those with Pr, Nd or a noble gas.", "properties": {"valence offset": {"bar": "missed, with a mean error in a change of 0.92 eV, against a bar of 0.35 and 1.76 for predicting no change", "least_change_taken_as_resolved": "0.95 eV"}, "conduction offset": {"bar": "missed, with a mean error in a change of 0.70 eV, against a bar of 0.35 and 1.42 for predicting no change", "least_change_taken_as_resolved": "0.95 eV"}}}, "known_limit": "Our DFT code often warns that a k-mesh, which is shifted off Γ, lacks the crystal's symmetry. For 107 bulk crystals with that warning, the HSE06 gaps were within 0.1 eV of VASP's. Its effect on the slabs is untested.", "warnings": ["Nothing tests how far the two crystals would react in time, or whether this interface could be grown. Other faces, endings or oxygen contents can give very different values."], "caution": "Some of these results are doubtful; see the notes after them.", "substrate": {"formula": "RuSi", "space_group": "P2_13", "lattice_lengths_A": [4.701, 4.701, 4.701], "face": "(100)", "cells_in_the_ending": 1, "outer_planes_before_relaxing": "RuSi, RuSi at 1.1 Å, RuSi at 2.4 Å", "on_the_relaxed_bare_face": "each element's outermost atom lies at a depth of 0.0 Å for Ru and 0.0 Å for Si", "hse06_gap_eV": 0.7, "r2scan_rvv10_gap_without_spin_orbit_coupling_eV": 0.3, "spin_orbit_coupling_included": true, "bare_ionisation_energy_eV": 4.97, "bare_electron_affinity_eV": 4.27}, "film": {"formula": "SiO2", "space_group": "I-42d", "lattice_lengths_A": [4.886, 4.886, 7.298], "face": "(001)", "cells_in_the_ending": 1, "outer_planes_before_relaxing": "O, Si at 0.9 Å, O₂ at 1.8 Å, Si at 2.7 Å (the cut goes through a plane of O₂, and leaves it partly filled, with O)", "on_the_relaxed_bare_face": "each element's outermost atom lies at a depth of 0.0 Å for O and 1.0 Å for Si", "note": "The lattice lengths are the unstrained crystal's, and the bare levels the strained film's.", "hse06_gap_eV": 7.83, "r2scan_rvv10_gap_without_spin_orbit_coupling_eV": 6.53, "spin_orbit_coupling_included": false, "bare_ionisation_energy_eV": 11.85, "bare_electron_affinity_eV": 4.02}, "fit": "1 cell of SiO₂(001) on 1 of RuSi(100), with [100] along [010], in 22.1 Å² and 70 atoms; the film is strained by −3.8% and −3.8% in the plane and +2.1% along its normal", "values": {"valence_offset_eV": -3.37, "conduction_offset_eV": 3.76, "work_of_separation_J_per_m2": 2.63, "shortest_distance_across_A": 1.7, "interface_dipole_eV": 3.52, "alignment": "straddling (type I), with the lower conduction edge in RuSi and the higher valence edge in RuSi"}, "standard_errors": {}, "definitions": {"valence_offset_eV": "The film's valence edge less the substrate's.", "conduction_offset_eV": "The film's conduction edge less the substrate's.", "work_of_separation_J_per_m2": "The energy to part the interface into two relaxed slabs, with the film still strained.", "shortest_distance_across_A": "The shortest distance between an atom of the substrate and one of the film.", "interface_dipole_eV": "How far joining raises the film's levels against the substrate's, from where a common vacuum level puts them."}, "search": ["the learned potential PET-MAD, with D3's dispersion, relaxed 64 placings, and has a work of separation of 2.87 J/m² for this one", "RuSi ends, before relaxing and in one cell of its face, in RuSi, RuSi at 1.1 Å, RuSi at 2.4 Å", "SiO₂ ends, before relaxing and in one cell of its face, in O, Si at 0.9 Å, O₂ at 1.8 Å, Si at 2.7 Å (the cut goes through a plane of O₂, and leaves it partly filled, with O)"], "other_endings": [], "bonding": "shortest distance across 1.70 Å (O–Si, the film's atom first); contacts within 1.17 times their covalent radii and 0.7 Å of both atoms' shortest: O–Si 4.5 per nm² at 1.70 Å, O–Ru 4.5 per nm² at 2.29 Å, Si–Ru 4.5 per nm² at 2.39 Å", "structure": {"cell_A": [[4.701, 0.0, 0.0], [0.0, 4.701, 0.0], [0.0, 0.0, 56.0]], "symbols": "Ru Si Si Ru Ru Si Si Ru Ru Si Si Ru Ru Si Si Ru Ru Si Si Ru Ru Si Si Ru Ru Si Si Ru Ru Si Si Ru Ru Si Si Ru Ru Si Si Ru O Si O O Si O O Si O O Si O O Si O O Si O O Si O O Si O O Si O O Si O", "substrate_atoms": 40, "positions_from_the_learned_potential_A": [[0.49, 2.01, 7.28], [2.88, 2.8, 7.31], [0.42, 4.34, 8.0], [2.85, 0.48, 8.16], [1.84, 2.91, 9.49], [4.28, 1.94, 9.5], [1.95, 0.43, 10.37], [4.15, 4.15, 10.51], [0.55, 1.79, 11.73], [2.77, 2.77, 11.88], [0.41, 4.29, 12.7], [2.92, 0.56, 12.86], [1.79, 2.92, 14.08], [4.29, 1.94, 14.23], [1.94, 0.41, 15.05], [4.14, 4.14, 15.21], [0.56, 1.79, 16.43], [2.76, 2.76, 16.58], [0.41, 4.29, 17.4], [2.92, 0.56, 17.56], [1.79, 2.92, 18.78], [4.29, 1.94, 18.93], [1.94, 0.41, 19.75], [4.14, 4.14, 19.91], [0.56, 1.79, 21.13], [2.76, 2.76, 21.28], [0.41, 4.29, 22.11], [2.92, 0.56, 22.26], [1.79, 2.92, 23.48], [4.29, 1.94, 23.63], [1.94, 0.42, 24.45], [4.15, 4.14, 24.6], [0.55, 1.77, 25.81], [2.74, 2.79, 25.94], [0.36, 4.26, 26.86], [2.89, 0.6, 26.87], [1.83, 2.87, 28.11], [4.29, 1.96, 28.45], [1.69, 0.57, 28.93], [4.23, 4.26, 29.21], [2.66, 1.48, 48.72], [1.69, 1.93, 47.66], [1.69, 3.37, 46.96], [0.63, 1.04, 46.82], [1.03, 4.43, 45.95], [4.46, 3.79, 45.2], [2.12, 0.21, 44.86], [3.39, 4.29, 44.09], [4.08, 0.72, 43.17], [2.9, 3.06, 43.18], [3.49, 1.9, 42.23], [2.32, 1.31, 41.3], [4.67, 2.5, 41.3], [1.14, 1.9, 40.37], [1.73, 3.08, 39.44], [0.55, 0.73, 39.44], [1.14, 4.25, 38.51], [4.67, 3.66, 37.58], [2.32, 0.15, 37.58], [3.49, 4.25, 36.65], [4.09, 0.73, 35.73], [2.9, 3.09, 35.71], [3.48, 1.9, 34.79], [2.31, 1.3, 33.87], [4.66, 2.47, 33.84], [1.09, 1.76, 32.93], [1.58, 2.81, 31.8], [0.49, 0.44, 32.22], [1.02, 4.14, 31.06], [2.43, 0.2, 30.42]], "relaxed_positions_A": [[0.49, 2.01, 7.28], [2.88, 2.8, 7.31], [0.42, 4.34, 8.0], [2.85, 0.48, 8.16], [1.84, 2.91, 9.49], [4.28, 1.94, 9.5], [1.95, 0.43, 10.37], [4.15, 4.15, 10.51], [0.55, 1.79, 11.73], [2.77, 2.77, 11.88], [0.41, 4.29, 12.7], [2.92, 0.56, 12.86], [1.79, 2.92, 14.08], [4.29, 1.94, 14.23], [1.94, 0.41, 15.05], [4.14, 4.14, 15.21], [0.56, 1.79, 16.43], [2.76, 2.76, 16.58], [0.41, 4.29, 17.4], [2.92, 0.56, 17.56], [1.79, 2.92, 18.78], [4.29, 1.94, 18.93], [1.94, 0.41, 19.75], [4.14, 4.14, 19.91], [0.56, 1.79, 21.13], [2.76, 2.76, 21.28], [0.41, 4.29, 22.11], [2.92, 0.56, 22.26], [1.79, 2.92, 23.48], [4.29, 1.94, 23.63], [1.93, 0.41, 24.47], [4.14, 4.14, 24.59], [0.54, 1.78, 25.81], [2.75, 2.79, 25.97], [0.4, 4.27, 26.84], [2.9, 0.57, 26.87], [1.8, 2.82, 28.12], [4.29, 1.92, 28.44], [1.71, 0.5, 28.96], [4.26, 4.21, 29.23], [2.67, 1.47, 48.77], [1.7, 1.93, 47.71], [1.7, 3.36, 47.01], [0.65, 1.03, 46.87], [1.04, 4.43, 46.0], [4.47, 3.79, 45.24], [2.13, 0.21, 44.91], [3.41, 4.29, 44.14], [4.09, 0.72, 43.21], [2.91, 3.06, 43.23], [3.5, 1.9, 42.28], [2.33, 1.31, 41.35], [4.68, 2.49, 41.35], [1.15, 1.9, 40.42], [1.75, 3.07, 39.49], [0.56, 0.72, 39.49], [1.15, 4.25, 38.56], [4.68, 3.66, 37.63], [2.33, 0.14, 37.63], [3.5, 4.25, 36.7], [4.1, 0.73, 35.78], [2.9, 3.08, 35.76], [3.5, 1.9, 34.84], [2.33, 1.29, 33.92], [4.67, 2.47, 33.89], [1.1, 1.75, 32.98], [1.6, 2.8, 31.86], [0.49, 0.44, 32.27], [1.03, 4.12, 31.11], [2.45, 0.19, 30.46]], "largest_force_eV_per_A": 0.039}, "notes_on_the_results": {"warnings": ["Alone, the slab of RuSi has states deep in its gap, as a face that isn't fully reconstructed does. Its bare levels, the dipole and the work may therefore be far from a real surface's, and so may the line-up where the crystals hardly bond.", "SiO₂'s bare levels, and so the dipole, are those of its partly filled plane, and may be far from a real surface's. So may the line-up, where the crystals hardly bond.", "The joined cell has next to no gap in r²SCAN, so the offsets depend on how the states there are filled."]}, "run_times": ["structure search with the learned potential PET-MAD and D3 (70 atoms): 273 s on 16 vCPUs (AMD EPYC).", "r²SCAN+rVV10 potentials and edges of a bulk crystal in our DFT code, 2 runs (6 to 8 atoms): 6 s each on 16 vCPUs (AMD EPYC).", "HSE06 band edges of a bulk crystal in our DFT code, 2 runs (6 to 8 atoms): 8 to 9 s each on 16 vCPUs (AMD EPYC).", "r²SCAN+rVV10 relaxation of a slab in our DFT code, 3 runs (30 to 70 atoms): 23 to 97 s each on 16 vCPUs (AMD EPYC).", "r²SCAN+rVV10 single point of a slab in our DFT code, 3 runs (30 to 70 atoms): 12 to 79 s each on 16 vCPUs (AMD EPYC, Intel Xeon)."]}